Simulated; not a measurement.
{"formula": "Zr3VSe6", "space_group": "R-3", "property": "Bader charges", "method": {"name": "r²SCAN, with Bader's analysis of the density", "program": "our DFT code", "known_error": "In our tests on over 100 crystals, our DFT code's and VASP's mean charges of an element differed by 0.01 e in the median, and by about 0.3 e at most, in perchlorates, where our DFT code's match a calculation with all the electrons."}, "notes": ["A Bader charge is not an oxidation state: in a salt it's usually smaller, and in an alloy it also counts how the atoms share the space.", "Our own script averages the atoms' charges, and gives any maximum of the density on a bond between two like atoms of a non-metal or metalloid to those atoms.", "Electrons between the atoms, as in an electride, count as an atom's unless the density has a maximum there.", "The remaining notes are on the crystal's structure and ground state.", "Without a U, r²SCAN can turn an insulating sulfide or selenide with moments into a metal, as r²SCAN did GaV₄S₈ in our tests, though most such metals had no gap in HSE06 either.", "r²SCAN can give a metal moments that are too large, or that the real one lacks, and can choose the wrong order."], "values": {"mean_charges_e": {"Zr": 1.86, "V": 1.24, "Se": -1.14}, "mean_basin_volumes_Å3": {"Zr": 13.9, "V": 11.7, "Se": 29.3}}, "structure": {"cell": {"a": 6.476, "c": 18.942}, "sites": [["Zr", "3a", 0, 0, 0], ["Zr", "6c", 0, 0, 0.3304], ["V", "3b", 0, 0, 0.5], ["Se", "18f", 0.0017, 0.3382, 0.2465]], "relaxed_in": "r²SCAN", "starting_structure": "a guess, made by putting other elements into another crystal's structure, and relaxing or resizing it with learned potentials"}, "ground_state": {"method": "r²SCAN", "program": "our DFT code", "energy_above_hull_meV_per_atom": 0, "magnetic_order": "antiferromagnetic"}, "run_times": {"this_property": ["Our DFT code, r²SCAN single point with Bader charges (20 atoms, 256 k-points, spin-polarised): 54 s on 16 vCPUs (AMD EPYC)."]}}